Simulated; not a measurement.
{"formula": "MgZn2TeO6", "space_group": "C2/c", "property": "band gap", "method": {"name": "HSE06, without phonons or spin–orbit coupling, but for the values that name the coupling", "program": "dft", "known_error": "In our tests on 31 oxides and halides of Zn, Cd, Ga, In, Ge, Sn or Sb, HSE06's gap was nearly always narrower than the measured one, by 0.55 eV on average."}, "notes": ["HSE06's band edges were sought on its k-mesh, at points where the ground state's bands lie at or near their edges, and where its own levels pointed to a narrower gap. So a place that symmetry doesn't fix is usually taken from those bands, and is only rough.", "The change that spin–orbit coupling makes to the gap is from HSE06 made self-consistent with it.", "Coordinates of k are in the reciprocal axes of the conventional cell."], "values": {"band_gap_eV": 3.85, "gap_type": "indirect", "valence_top_at": "near k = (0.11, 0.33, −0.31)", "conduction_bottom_at": "Γ", "least_direct_gap_eV": 3.91, "least_direct_gap_at": "Γ", "band_gap_with_spin_orbit_eV": 3.85, "least_direct_gap_with_spin_orbit_eV": 3.91}, "structure": {"cell": {"a": 9.642, "b": 8.989, "c": 5.307, "beta": 97.73}, "sites": [["Mg", "4e", 0, 0.0862, 0.25], ["Zn", "8f", 0.1866, 0.4026, 0.2977], ["Te", "4e", 0, 0.7377, 0.25], ["O", "8f", 0.1047, 0.2463, 0.0799], ["O", "8f", 0.1086, 0.0973, 0.6258], ["O", "8f", 0.1258, 0.406, 0.6387]], "relaxed_in": "r²SCAN", "starting_structure": "a guess, made by putting other elements into another crystal's structure, and relaxing or resizing it with learned potentials"}, "ground_state": {"method": "r²SCAN", "program": "dft", "energy_above_hull_meV_per_atom": 0, "band_gap_eV": 2.65, "band_gap_with_spin_orbit_eV": 2.65, "magnetic_order": "none"}, "run_times": {"this_property": ["HSE06 single point with band energies, 2 runs (20 atoms): 24 s (16 k-points, bands at 1 k-point) and 35 s (50 k-points, bands at 5 k-points) on 16 vCPUs (AMD EPYC).", "HSE06+SOC single point with band energies (20 atoms, 16 k-points, bands at 1 k-point): 2.5 min on 16 vCPUs (AMD EPYC).", "Together these used 55 vCPU-minutes."]}}